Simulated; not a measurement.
{"property": "wetting of a surface by a metal: the energies of its first pseudomorphic layers", "metal": "Nb", "substrate": "Al(110)", "series": ["Whole layers on Al(110), by the metal", "Whole layers of Nb, by the substrate"], "slab": "The slab was cut from the bulk crystal, and its lowest 3 atoms are held. Its cell has 11 atoms.", "method": "Plane-wave PAW DFT, with a dipole correction, a 17×12 k-mesh shifted off Γ and 0.15 eV of Gaussian smearing, from which the energies are extrapolated to none. r²SCAN+rVV10 (cutoff 450 eV) chose the structures. PBEsol (420 eV), rev-vdW-DF2 (420 eV) and RPBE (420 eV) relaxed those again wherever they give a value, with no wider search. Each of these has its own lattice constant. In the DFT code each final energy had a search for lower electronic states with collinear spins, which doesn't try every magnetic order. There is no spin–orbit, zero-point or thermal term, and no vibrations were calculated. The free atom is in each method's lowest state, which needn't be the real atom's.", "search": "Each layer has one atom in the face's smallest cell. It was relaxed from each deep hollow of the best stack so far. The stacks of two and three were also built whole on the clean slab, with each layer in either of its two deepest places, and relaxed. Each method then relaxed the best again from a shifted start with no symmetry, while the other places may be saddles. The buried layer began as the first, with its atom and the substrate's top one swapped. The face's smallest cell allows nothing with a longer period, such as a slightly denser or looser layer, a dislocation, a ripple, or an alloy or antiferromagnetic order within a layer, any of which could lie lower. The clean face is unreconstructed too, which favours wetting where the real one reconstructs.", "definitions": "A layer's energy is the best stack's with it less the best without it, for each atom, over the unstrained bulk metal. If the first is negative, a whole layer is lower than large islands on this bare surface, so the metal wets it in equilibrium. If it's positive, this pseudomorphic layer alone doesn't wet.", "known_errors": "This method missed our own mark against measurements. In r²SCAN+rVV10 the first layer's sign gave the observed growth in 29 of 35 pairs, and wrongly said 'wets' in 1 and 'does not wet' in 5, while guessing that metals alone are wetted gets 29. Most of the latter misses are cobalt's. Real growth needn't be in equilibrium, and no nitride or carbide was among those pairs. On twelve of their own faces, metals' layers, which should be zero, were within 0.04 eV of it (about 1% of their cohesive energies). The smallest cell can hold a layer that isn't stable. ", "doubts": ["Some of these results are doubtful; see the notes after them."], "layers'_energies_over_the_bulk_metal_eV": {"layer 1": {"r²SCAN+rVV10": 0.78, "PBEsol": 0.87, "rev-vdW-DF2": 0.91, "RPBE": 0.74}, "layer 2": {"r²SCAN+rVV10": 0.12, "PBEsol": 0.11, "rev-vdW-DF2": 0.12, "RPBE": 0.09}, "layer 3": {"r²SCAN+rVV10": 0.25, "PBEsol": 0.16, "rev-vdW-DF2": 0.15, "RPBE": 0.19}}, "agreement_on_the_sign": {"layer 1": "all 4 methods agree", "layer 2": "all 4 methods agree", "layer 3": "all 4 methods agree"}, "first_layer's_change_of_the_surface_energy_J_per_m2": {"r²SCAN+rVV10": 1.11, "PBEsol": 1.22, "rev-vdW-DF2": 1.26, "RPBE": 1.02}, "first_layer's_binding_against_free_atoms_eV": {"r²SCAN+rVV10": 5.98, "PBEsol": 6.83, "rev-vdW-DF2": 6.44, "RPBE": 5.64}, "first_layer_buried_under_the_substrate's_top_layer_over_lying_on_it_eV": {"r²SCAN+rVV10": -1.36, "PBEsol": -1.38, "rev-vdW-DF2": -1.37, "RPBE": -1.27}, "free_atom's_unpaired_electrons": {"r²SCAN+rVV10": 5.0, "PBEsol": 5.0, "rev-vdW-DF2": 5.0, "RPBE": 5.0}, "bulk_metal_cohesive_energy_eV": {"r²SCAN+rVV10": 6.76, "PBEsol": 7.7, "rev-vdW-DF2": 7.34, "RPBE": 6.39}, "in_r²SCAN+rVV10": {"surface_cell_ang": [[2.821, 0.0], [0.0, 3.99]], "bulk_metal": "bcc, with a = 3.294 Å", "principal_strains_of_the_layers_percent": {"against fcc (110) at the same volume per atom": [-3.9, -3.9]}, "clean_slab": {"work_function_eV": 4.1}, "with 1 layer": {"neighbours_beneath_from_the_first_layer_up": ["1 Al at 2.71 Å and 4 Al at 2.76 Å, and straight above Al at a depth of 2.71 Å"], "Hirshfeld_moments_from_the_first_layer_up_muB": [0.68], "top_layer's_d_band_centre_within_-10_to_8_eV_of_the_Fermi_level_eV": 0.49, "work_function_eV": 4.22, "atoms_ang": ["Al 0.000 0.000 2.000", "Al 1.410 1.995 3.410", "Al 0.000 0.000 4.821", "Al 1.410 1.995 6.214", "Al 0.000 0.000 7.642", "Al 1.410 1.995 9.070", "Al 0.000 0.000 10.485", "Al 1.410 1.995 11.891", "Al 0.000 0.000 13.298", "Al 1.410 1.995 14.728", "Al 0.000 0.000 16.144", "Nb 1.410 1.995 17.435"]}, "with 2 layers": {"neighbours_beneath_from_the_first_layer_up": ["5 Al at 2.81 Å, and straight above Al at a depth of 2.81 Å", "2 Nb at 2.88 Å, 2 Nb at 2.89 Å and 1 Al at 2.92 Å, and straight above Al at a depth of 2.92 Å"], "Hirshfeld_moments_from_the_first_layer_up_muB": [0.02, 0.59], "top_layer's_d_band_centre_within_-10_to_8_eV_of_the_Fermi_level_eV": 0.7, "work_function_eV": 3.8, "atoms_ang": ["Al 0.000 0.000 2.000", "Al 1.410 1.995 3.410", "Al 0.000 0.000 4.821", "Al 1.410 1.995 6.214", "Al 0.000 0.001 7.636", "Al 1.410 1.996 9.061", "Al 0.000 0.001 10.471", "Al 1.410 1.996 11.884", "Al 0.000 0.002 13.288", "Al 1.410 1.997 14.704", "Al 0.000 0.002 16.130", "Nb 1.410 1.997 17.517", "Nb 2.821 3.992 19.051"]}, "with 3 layers": {"neighbours_beneath_from_the_first_layer_up": ["2 Al at 2.79 Å, 1 Al at 2.82 Å and 2 Al at 2.83 Å, and straight above Al at a depth of 2.82 Å", "2 Nb at 2.72 Å, 1 Al at 3.00 Å and 2 Nb at 3.13 Å", "2 Nb at 2.68 Å and 2 Nb at 3.05 Å"], "Hirshfeld_moments_from_the_first_layer_up_muB": [-0.02, -0.01, 0.43], "top_layer's_d_band_centre_within_-10_to_8_eV_of_the_Fermi_level_eV": 0.79, "work_function_eV": 3.69, "atoms_ang": ["Al 0.000 0.000 2.000", "Al 1.410 1.995 3.410", "Al 0.000 0.000 4.821", "Al 1.408 1.995 6.222", "Al -0.004 0.000 7.651", "Al 1.407 1.994 9.081", "Al -0.003 -0.001 10.492", "Al 1.410 1.994 11.910", "Al 0.001 -0.001 13.322", "Al 1.407 1.994 14.752", "Al -0.004 -0.001 16.184", "Nb 1.451 1.993 17.573", "Nb 3.288 3.988 19.146", "Nb 5.077 5.983 20.603"]}, "with the buried layer": {"top_atoms_ang": ["Al 0.000 0.000 13.266", "Al 1.410 1.995 14.644", "Nb 0.000 0.000 16.050", "Al 1.410 1.995 17.354"]}}, "notes_on_the_results": {"doubts": ["The program questioned the state or energy of the free atom in PBEsol (fractionally_occupied_shell) and the free atom in rev-vdW-DF2 (fractionally_occupied_shell)."]}, "run_times": ["r²SCAN+rVV10 relaxation of a bulk metal in the DFT code, 2 runs (1 atoms): 7 to 10 s each on 8 vCPUs (AMD EPYC).", "r²SCAN+rVV10 relaxation of a clean slab (11 atoms): 31 s on 16 vCPUs (AMD EPYC).", "r²SCAN+rVV10 relaxation of whole layers, with the search for lower states, in the DFT code, 17 runs (12 to 14 atoms): 93 to 853 s each on 8 vCPUs (AMD EPYC, AMD EPYC 9755, Intel Xeon).", "r²SCAN+rVV10 relaxation of whole layers from a shifted start, with no symmetry, in the DFT code, 4 runs (12 to 14 atoms): 41 to 262 s each on 8 vCPUs (AMD EPYC).", "PBEsol relaxation of a bulk metal in the DFT code, 2 runs (1 atoms): 5 to 8 s each on 8 vCPUs (AMD EPYC).", "PBEsol relaxation of a clean slab (11 atoms): 8 s on 16 vCPUs (AMD EPYC).", "PBEsol relaxation of whole layers, with the search for lower states, in the DFT code, 4 runs (12 to 14 atoms): 42 to 319 s each on 8 vCPUs (AMD EPYC).", "PBEsol relaxation of whole layers from a shifted start, with no symmetry, in the DFT code, 4 runs (12 to 14 atoms): 26 to 268 s each on 8 vCPUs (AMD EPYC).", "rev-vdW-DF2 relaxation of a bulk metal in the DFT code, 2 runs (1 atoms): 6 to 9 s each on 8 vCPUs (AMD EPYC).", "rev-vdW-DF2 relaxation of a clean slab (11 atoms): 10 s on 16 vCPUs (AMD EPYC).", "rev-vdW-DF2 relaxation of whole layers, with the search for lower states, in the DFT code, 4 runs (12 to 14 atoms): 62 to 247 s each on 8 vCPUs (AMD EPYC).", "rev-vdW-DF2 relaxation of whole layers from a shifted start, with no symmetry, in the DFT code, 4 runs (12 to 14 atoms): 43 to 72 s each on 8 vCPUs (AMD EPYC).", "RPBE relaxation of a bulk metal in the DFT code, 2 runs (1 atoms): 6 to 8 s each on 8 vCPUs (AMD EPYC).", "RPBE relaxation of a clean slab (11 atoms): 8 s on 16 vCPUs (AMD EPYC).", "RPBE relaxation of whole layers, with the search for lower states, in the DFT code, 4 runs (12 to 14 atoms): 58 to 165 s each on 8 vCPUs (AMD EPYC).", "RPBE relaxation of whole layers from a shifted start, with no symmetry, in the DFT code, 4 runs (12 to 14 atoms): 37 to 110 s each on 8 vCPUs (AMD EPYC).", "r²SCAN+rVV10 single point of a clean slab, with the search for lower states, in the DFT code (11 atoms): 29 s on 16 vCPUs (AMD EPYC).", "r²SCAN+rVV10 states of a free atom in the DFT code (1 atoms): 89 s on 8 vCPUs (AMD EPYC).", "PBEsol single point of a clean slab, with the search for lower states, in the DFT code (11 atoms): 23 s on 16 vCPUs (AMD EPYC).", "PBEsol states of a free atom in the DFT code (1 atoms): 28 s on 8 vCPUs (AMD EPYC).", "rev-vdW-DF2 single point of a clean slab, with the search for lower states, in the DFT code (11 atoms): 26 s on 16 vCPUs (AMD EPYC).", "rev-vdW-DF2 states of a free atom in the DFT code (1 atoms): 267 s on 8 vCPUs (AMD EPYC).", "RPBE single point of a clean slab, with the search for lower states, in the DFT code (11 atoms): 24 s on 16 vCPUs (AMD EPYC).", "RPBE states of a free atom in the DFT code (1 atoms): 17 s on 8 vCPUs (AMD EPYC)."]}